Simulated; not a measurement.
{"formula": "BaSnSi2O6", "space_group": "Cmcm", "property": "band gap", "method": {"name": "HSE06, without phonons or spin–orbit coupling, but for the values that name the coupling", "program": "dft"}, "notes": ["HSE06's band edges were sought on its k-mesh, at points where the ground state's bands lie at or near their edges, and where its own levels pointed to a narrower gap. So a place that symmetry doesn't fix is usually taken from those bands, and is only rough.", "The change that spin–orbit coupling makes to the gap is from HSE06 made self-consistent with it.", "Coordinates of k are in the reciprocal axes of the conventional cell."], "structure": {"cell": {"a": 5.435, "b": 15.449, "c": 7.205}, "sites": [["Ba", "4c", 0, 0.2851, 0.25], ["Sn", "4c", 0, 0.5792, 0.25], ["Si", "8f", 0, 0.104, 0.5268], ["O", "4a", 0, 0, 0], ["O", "4c", 0, 0.8727, 0.25], ["O", "16h", 0.2463, 0.147, 0.057]], "relaxed_in": "r²SCAN", "starting_structure": "a guess, made by putting other elements into another crystal's structure, and relaxing or resizing it with learned potentials"}, "values": {"band_gap_eV": 4.65, "gap_type": "indirect", "valence_top_at": "near k = (0.43, 0, 0)", "conduction_bottom_at": "near k = (0, 1, 0.17)", "least_direct_gap_eV": 4.99, "least_direct_gap_at": "Γ", "band_gap_with_spin_orbit_eV": 4.63, "least_direct_gap_with_spin_orbit_eV": 4.96}, "ground_state": {"method": "r²SCAN", "program": "dft", "energy_above_hull_meV_per_atom": 1, "band_gap_eV": 4.07, "band_gap_with_spin_orbit_eV": 4.06, "magnetic_order": "none"}, "notes_on_the_results": {"on_the_method": {"known_error": "In our tests on crystals other than halides to which it gave 4 to 6 eV, HSE06 missed 14 measured band gaps by 0.4 eV on average, nearly always too narrow, and 28 edges of absorption by as much, either way."}}, "run_times": {"this_property": ["HSE06 single point with band energies, 2 runs (20 atoms): 24 s (3×3×3 k-mesh, bands at 2 k-points) and 42 s (36 k-points, bands at 7 k-points) on 16 vCPUs (AMD EPYC).", "HSE06+SOC single point with band energies (20 atoms, 3×3×3 k-mesh, bands at 2 k-points): 99 s on 32 vCPUs (AMD EPYC).", "Together these used 70 vCPU-minutes."]}}